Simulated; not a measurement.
{"series": "Adsorption of N2O on the Cl-ended (100) faces of Si and Ge", "what_changes": "the share of Ge", "about": "These values are gathered from the members' own records, and the series may have further members that aren't given here. A pair of members is compared in the methods that have both. The methods disagree on it if two put it in opposite orders, each by more than any stated margin, and it's otherwise too close to tell if one is within that margin. Signs are counted likewise. A percentage is null where the mean size is within the margin. Agreement between methods doesn't show that they're right.", "quantities": [{"quantity": "adsorption energy, in eV", "methods_and_checks": ["Plane-wave PAW DFT, with one adsorbate in a periodic slab's cell. A learned potential proposed the poses, r²SCAN+rVV10 relaxed the best, and the other functionals took its lowest structure, which they relaxed again on metals and left as it was elsewhere, so another form may be lower in them. Each value is for the lowest structure found in which the adsorbate stays whole, counted from the clean slab and the free adsorbate, and is negative for binding. A member that reacted in every start, or in effect in its lowest structure, is missing. Reactions weren't searched for and no barrier was calculated, so a member with no remark on a lower product may be only metastable too. Members can also differ in their cell, as each one's coverage shows, and unlike surfaces in their slab's thickness and in how fully they're ended."], "members": [{"member": "Si(100)-(2×1), with one Cl on each dimer atom", "note": "0.8 per nm²; no bond to the surface; the search also met a lower product of a reaction, at -4.78 eV in r²SCAN+rVV10; its class is unchecked against measurements", "r²SCAN+rVV10": -0.15, "rev-vdW-DF2": -0.12, "RPBE-D3": -0.12, "HSE06-D3": -0.15, "ωB97M-V": -0.16}, {"member": "Si₀.₅Ge₀.₅(100)-(2×1), with one Cl on each dimer atom", "note": "0.8 per nm²; no bond to the surface, reaching below the outermost atoms; the search also met a lower product of a reaction, at -4.22 eV in r²SCAN+rVV10; its class is unchecked against measurements", "r²SCAN+rVV10": -0.25, "rev-vdW-DF2": -0.13, "RPBE-D3": -0.04, "HSE06-D3": -0.17, "ωB97M-V": -0.33}, {"member": "Ge(100)-(2×1), with one Cl on each dimer atom", "note": "0.8 per nm²; no bond to the surface, reaching below the outermost atoms; its class is unchecked against measurements", "r²SCAN+rVV10": -0.29, "rev-vdW-DF2": -0.16, "RPBE-D3": -0.08, "HSE06-D3": -0.21, "ωB97M-V": -0.39}], "agreement": {"margin": 0.05, "all methods": {"on_each_member's_sign": {"agree": 2, "disagree": 0, "too_close_to_tell": 1}, "on_each_pair's_order": {"agree": 0, "disagree": 1, "too_close_to_tell": 2}}, "rev-vdW-DF2 against r²SCAN+rVV10": {"on_each_member's_sign": {"agree": 3, "disagree": 0}, "on_each_pair's_order": {"agree": 0, "disagree": 0, "too_close_to_tell": 3}, "mean_difference": 0.0933, "mean_absolute_difference_as_percent_of_the_mean_size": 40.6, "mean_absolute_difference_in_changes_between_members_as_percent_of_their_mean_size": 71.4}, "RPBE-D3 against r²SCAN+rVV10": {"on_each_member's_sign": {"agree": 2, "disagree": 0, "too_close_to_tell": 1}, "on_each_pair's_order": {"agree": 0, "disagree": 1, "too_close_to_tell": 2}, "mean_difference": 0.15, "mean_absolute_difference_as_percent_of_the_mean_size": 65.2, "mean_absolute_difference_in_changes_between_members_as_percent_of_their_mean_size": 128.6}, "HSE06-D3 against r²SCAN+rVV10": {"on_each_member's_sign": {"agree": 3, "disagree": 0}, "on_each_pair's_order": {"agree": 1, "disagree": 0, "too_close_to_tell": 2}, "mean_difference": 0.0533, "mean_absolute_difference_as_percent_of_the_mean_size": 23.2, "mean_absolute_difference_in_changes_between_members_as_percent_of_their_mean_size": 57.1}, "ωB97M-V against r²SCAN+rVV10": {"on_each_member's_sign": {"agree": 3, "disagree": 0}, "on_each_pair's_order": {"agree": 2, "disagree": 0, "too_close_to_tell": 1}, "mean_difference": -0.0633, "mean_absolute_difference_as_percent_of_the_mean_size": 27.5, "mean_absolute_difference_in_changes_between_members_as_percent_of_their_mean_size": 64.3}}}]}